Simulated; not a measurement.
{"subject": "Diffusion of Ta in place of Ni, with one Ni vacancy, along the Σ3 (112)[1-10] symmetric tilt boundary of NiAl (CsCl type)", "series": ["Vacancies, alone or with a guest, diffusing along the Σ3 (112)[1-10] symmetric tilt boundary of NiAl (CsCl type), in which the moving element changes", "Diffusion of Ta in place of Ni, with one Ni vacancy, along grain boundaries of NiAl (CsCl type), in which the boundary changes"], "method": "Plane-wave PAW r²SCAN, at a cutoff of 480 eV, with no spin–orbit coupling, zero-point energy, tunnelling or entropy. The periodic cell has 176 sites and one defect, 9.5 Å from its images. Its size is fixed, as are the atoms at its second boundary, 13.0 Å away. The perfect crystal's cell has 128 sites, and meshes that are about as dense. A learned potential proposed the defect's forms and the hops between them, some of several atoms at once, within about 4.5 Å of the boundary. An optimiser of ours then relaxed on r²SCAN's forces the forms that might be lowest, and the forms and saddles of the lowest routes, aiming at 0.03 eV/Å, on 5 k-points and with a Gaussian smearing of 0.25 eV. Those runs had no spin. It passed by those of the host's hops that the potential, corrected by the case's DFT results, put about 0.3 eV or more under their route's top. For some lesser hop it found only a path that stays under the route's top, and no saddle. Hops in which atoms pass from site to site in a ring round the cell, or that take an antisite about half its width from the rest of the defect, were left out. Each relaxed hop was traced from end to end, in steps that move no atom by more than about 1 Å, so a short one may have no points but its ends and its top. No frequencies were calculated. Each energy is a single point on 29 k-points, with a search for lower electronic states, extrapolated from a smearing of 0.15 eV. There the program solves a few k-points and interpolates to the rest, and the search's trials take a coarser mesh. The other methods are such single points on r²SCAN's deciding structures, on 29 k-points, scaled to their own volume of NiAl: PBEsol (360 eV, lengths × 0.9993) and RPBE (360 eV, lengths × 1.0186). Lengths, charges and moments are r²SCAN's. A route is a chain of hops that carries Ta on without end, at least partly along the named direction, and its migration barrier is its highest point over that defect's lowest form. A guest and its vacancy or extra atom travel together, within about half the cell's width, so routes on which they part are left out. Of the host's atoms only Ni was sent from site to site, so forms and routes with antisites weren't sought, though any that turned up count. They could raise or lower the barrier. Each migration barrier counts from the lowest state in its own cell, so where the boundary binds the mover it can have a higher one than the crystal and still carry more.", "known_errors": "In random cases without a gap, a second search, twice as hard and on another potential, changed the easiest direction's value by 0.03 eV on average (2% of the mean value), and by over 0.1 eV in 4 of 32, and the other direction's by 0.02 eV on average (1% of the mean value), and by over 0.1 eV in 3 of 32. In tests, mostly of metals' grain boundaries, a new search in a cell of about twice the area changed the easiest direction's value by 0.15 eV on average (8% of the mean value), and by over 0.1 eV in 7 of 12, and the other direction's by 0.13 eV on average (6% of the mean value), and by over 0.1 eV in 3 of 11. One ordered boundary or interface at 0 K isn't a real one, which is more disordered and has many routes. ", "lab_check": "Too few measurements could be compared to pass or fail our migration barriers in conducting compounds. The mean error of r²SCAN was 1.56 eV for 3 loosely measured activation energies of guests in films of TiN (205% of their size, with all of ours too high). Such measurements disagree widely, and a film may have open gaps between its grains.", "clean_boundary": {"method": "r²SCAN", "crystal": "CsCl type", "sigma": 3, "disorientation_deg": 60.0, "energy_J_m2": 0.427, "excess_volume_A": 0.12, "roomiest_hole_radius_A": 1.81, "roomiest_hole_radius_in_the_bulk_A": 1.6, "repeat_in_coincidence_cells": 1, "found_by": "A search of 1,011 trials on interatomic potentials, ranked by the learned PET-MAD, varied the grains' slide, the boundary's number of atoms and its repeat, at the crystal's composition. r²SCAN relaxed the lowest candidates, and this is the lowest of those that ended soundly, or the simplest that ties with it."}, "doubts": ["Some of these results are doubtful; see the notes after them."], "in_the_perfect_crystal": [{"defect": "Ta in place of Ni, with one Ni vacancy", "searched": {"PET-MAD": {"starts": 20, "forms": 5, "paths": 10}, "r²SCAN": {"forms": 2, "paths": 2}}, "forms": [{"form": "A", "Ta": {"neighbours_A": {"Al": [2.61, 2.62, 2.62, 2.62, 2.62, 2.62, 2.63, 2.63], "Ni": [2.84, 2.84, 2.84, 2.84, 2.87, 2.88]}, "next_atom_beyond_those_A": 4.04, "Voronoi_volume_A3": 13.2, "from_the_nearest_Ni_site_A": 0.03, "Bader_charge_e": -1.41}, "emptiest_Ni_site_before_it_was_emptied": {"neighbours_A": {"Al": [2.48, 2.48, 2.48, 2.48, 2.48, 2.48, 2.48, 2.48], "Ni": [2.86, 2.86, 2.86, 2.86, 2.86, 2.86]}, "next_atom_beyond_those_A": 4.05, "Voronoi_volume_A3": 11.7}, "nearest_atom_to_that_site_now_A": 2.35, "Ta_to_that_A": 4.02, "over_the_lowest_form_eV": {"r²SCAN": 0.0}}, {"form": "B", "Ta": {"neighbours_A": {"Al": [2.6, 2.6, 2.6, 2.6, 2.62, 2.62, 2.62, 2.62], "Ni": [2.79, 2.83, 2.83, 2.83, 2.84]}, "next_atom_beyond_those_A": 4.04, "Voronoi_volume_A3": 13.2, "from_the_nearest_Ni_site_A": 0.09, "Bader_charge_e": -1.95}, "emptiest_Ni_site_before_it_was_emptied": {"neighbours_A": {"Al": [2.48, 2.48, 2.48, 2.48, 2.48, 2.48, 2.48, 2.48], "Ni": [2.86, 2.86, 2.86, 2.86, 2.86, 2.86]}, "next_atom_beyond_those_A": 4.05, "Voronoi_volume_A3": 11.7}, "nearest_atom_to_that_site_now_A": 2.42, "Ta_to_that_A": 2.95, "over_the_lowest_form_eV": {"r²SCAN": 0.5}}], "main_hops": [{"hop": 1, "between_forms": ["B", "B"], "atoms_that_move_A": [["Ta", 3.04]], "Ta_at_the_top": {"neighbours_A": {"Al": [2.48, 2.48, 2.48, 2.48]}, "next_atom_beyond_those_A": 3.17, "Voronoi_volume_A3": 16.9}, "top_over_its_two_ends_eV": {"r²SCAN": [1.29, 1.29]}, "top_over_the_lowest_form_eV": {"r²SCAN": 1.79}}, {"hop": 2, "between_forms": ["A", "B"], "atoms_that_move_A": [["Ni", 2.98]], "Ni_at_the_top": {"neighbours_A": {"Al": [2.19, 2.22, 2.32, 2.36]}, "next_atom_beyond_those_A": 2.84, "Voronoi_volume_A3": 15.4}, "top_over_its_two_ends_eV": {"r²SCAN": [2.76, 2.27]}, "top_over_the_lowest_form_eV": {"r²SCAN": 2.76}}], "lowest_route_in_any_direction": {"hops_in_a_repeat": 5, "repeat_A": 2.86, "highest_hop": 2, "migration_barrier_eV": {"r²SCAN": 2.76, "PBEsol": 2.62, "RPBE": 2.37}}}], "at_the_boundary": [{"defect": "Ta in place of Ni, with one Ni vacancy", "searched": {"PET-MAD": {"starts": 76, "forms": 70, "paths": 348}, "r²SCAN": {"forms": 14, "paths": 12, "further_tops_looked_at": 1}}, "forms": [{"form": "A", "Ta": {"height_A": 0.01, "neighbours_A": {"Al": [2.53, 2.64, 2.65, 2.68, 2.71, 2.71, 2.72, 2.72], "Ni": [2.72, 2.73, 2.73, 2.74, 3.01, 3.03]}, "next_atom_beyond_those_A": 3.91, "Voronoi_volume_A3": 13.5, "from_the_nearest_Ni_site_A": 0.2}, "emptiest_Ni_site_before_it_was_emptied": {"height_A": 2.35, "neighbours_A": {"Al": [2.43, 2.43, 2.47, 2.49, 2.49, 2.5, 2.5, 2.52], "Ni": [2.85, 2.85, 2.89, 2.89, 2.9, 2.9]}, "next_atom_beyond_those_A": 4.01, "Voronoi_volume_A3": 11.8}, "nearest_atom_to_that_site_now_A": 2.34, "Ta_to_that_A": 3.88, "over_the_lowest_form_eV": {"r²SCAN": 0.0}}, {"form": "B", "Ta": {"height_A": 0.04, "neighbours_A": {"Al": [2.54, 2.64, 2.67, 2.68, 2.71, 2.71, 2.71, 2.72], "Ni": [2.71, 2.71, 2.76, 2.76, 3.01, 3.03]}, "next_atom_beyond_those_A": 3.86, "Voronoi_volume_A3": 13.5, "from_the_nearest_Ni_site_A": 0.21}, "emptiest_Ni_site_before_it_was_emptied": {"height_A": 3.58, "neighbours_A": {"Al": [2.43, 2.46, 2.47, 2.47, 2.47, 2.49, 2.49, 2.5], "Ni": [2.82, 2.83, 2.85, 2.85, 2.9, 2.9]}, "next_atom_beyond_those_A": 4.03, "Voronoi_volume_A3": 11.6}, "nearest_atom_to_that_site_now_A": 2.31, "Ta_to_that_A": 4.08, "over_the_lowest_form_eV": {"r²SCAN": 0.07}}, {"form": "C", "Ta": {"height_A": 1.07, "neighbours_A": {"Ni": [2.44, 2.72, 2.74, 2.92, 2.93, 2.96], "Al": [2.61, 2.66, 2.66, 2.68, 2.68, 2.68, 2.73]}, "next_atom_beyond_those_A": 3.23, "Voronoi_volume_A3": 13.5, "from_the_nearest_Ni_site_A": 0.23}, "emptiest_Ni_site_before_it_was_emptied": {"height_A": 2.35, "neighbours_A": {"Al": [2.43, 2.43, 2.47, 2.49, 2.49, 2.5, 2.5, 2.52], "Ni": [2.85, 2.85, 2.89, 2.89, 2.9, 2.9]}, "next_atom_beyond_those_A": 4.01, "Voronoi_volume_A3": 11.8}, "nearest_atom_to_that_site_now_A": 2.17, "Ta_to_that_A": 3.97, "over_the_lowest_form_eV": {"r²SCAN": 0.28}}, {"form": "D", "Ta": {"height_A": 1.0, "neighbours_A": {"Ni": [2.43, 2.7, 2.71, 2.85, 2.99], "Al": [2.61, 2.64, 2.65, 2.65, 2.67, 2.68, 2.76]}, "next_atom_beyond_those_A": 3.17, "Voronoi_volume_A3": 13.6, "from_the_nearest_Ni_site_A": 0.3}, "emptiest_Ni_site_before_it_was_emptied": {"height_A": 2.35, "neighbours_A": {"Al": [2.43, 2.43, 2.47, 2.49, 2.49, 2.5, 2.5, 2.52], "Ni": [2.85, 2.85, 2.89, 2.89, 2.9, 2.9]}, "next_atom_beyond_those_A": 4.01, "Voronoi_volume_A3": 11.8}, "nearest_atom_to_that_site_now_A": 2.21, "Ta_to_that_A": 3.08, "over_the_lowest_form_eV": {"r²SCAN": 0.75}}, {"form": "E", "Ta": {"height_A": 0.08, "neighbours_A": {"Al": [2.54, 2.62, 2.66, 2.67, 2.67, 2.68, 2.71, 2.72], "Ni": [2.65, 2.67, 2.76, 3.0, 3.0]}, "next_atom_beyond_those_A": 3.79, "Voronoi_volume_A3": 13.7, "from_the_nearest_Ni_site_A": 0.2}, "emptiest_Ni_site_before_it_was_emptied": {"height_A": 1.26, "neighbours_A": {"Al": [2.45, 2.45, 2.45, 2.46, 2.51, 2.54, 2.54], "Ni": [2.52, 2.82, 2.85, 2.85, 2.88, 2.88]}, "next_atom_beyond_those_A": 3.54, "Voronoi_volume_A3": 12.0}, "nearest_atom_to_that_site_now_A": 2.35, "Ta_to_that_A": 2.86, "over_the_lowest_form_eV": {"r²SCAN": 0.76}}, {"form": "F", "Ta": {"height_A": 1.03, "neighbours_A": {"Ni": [2.43, 2.78, 2.81, 2.86, 2.88, 3.06], "Al": [2.62, 2.64, 2.64, 2.66, 2.67, 2.68, 2.73]}, "next_atom_beyond_those_A": 3.32, "Voronoi_volume_A3": 13.6, "from_the_nearest_Ni_site_A": 0.23}, "emptiest_Ni_site_before_it_was_emptied": {"height_A": 0.0, "neighbours_A": {"Al": [2.48, 2.48, 2.52, 2.52, 2.55, 2.55, 2.55, 2.55], "Ni": [2.88, 2.88, 2.88, 2.88, 2.89, 2.89]}, "next_atom_beyond_those_A": 4.04, "Voronoi_volume_A3": 12.3}, "nearest_atom_to_that_site_now_A": 2.37, "Ta_to_that_A": 4.03, "over_the_lowest_form_eV": {"r²SCAN": 0.8}}, {"form": "G", "Ta": {"height_A": 1.01, "neighbours_A": {"Ni": [2.42, 2.77, 2.85, 2.93, 3.04], "Al": [2.6, 2.65, 2.65, 2.66, 2.66, 2.68, 2.75, 3.15]}, "next_atom_beyond_those_A": 3.49, "Voronoi_volume_A3": 14.2, "from_the_nearest_Ni_site_A": 0.26}, "emptiest_Ni_site_before_it_was_emptied": {"height_A": 0.0, "neighbours_A": {"Al": [2.48, 2.48, 2.52, 2.52, 2.55, 2.55, 2.55, 2.55], "Ni": [2.88, 2.88, 2.88, 2.88, 2.89, 2.89]}, "next_atom_beyond_those_A": 4.04, "Voronoi_volume_A3": 12.3}, "nearest_atom_to_that_site_now_A": 2.45, "Ta_to_that_A": 2.71, "over_the_lowest_form_eV": {"r²SCAN": 1.06}}], "main_hops": [{"hop": 1, "between_forms": ["E", "G"], "atoms_that_move_A": [["Ta", 2.69]], "Ta_at_the_top": {"height_A": 0.66, "neighbours_A": {"Ni": [2.49], "Al": [2.49, 2.52, 2.52, 2.7]}, "next_atom_beyond_those_A": 3.07, "Voronoi_volume_A3": 16.7}, "top_over_its_two_ends_eV": {"r²SCAN": [1.44, 1.14]}, "top_over_the_lowest_form_eV": {"r²SCAN": 2.2}}, {"hop": 2, "between_forms": ["G", "C"], "atoms_that_move_A": [["Ni", 3.05]], "Ni_at_the_top": {"height_A": 1.3, "neighbours_A": {"Al": [2.22, 2.24, 2.3, 2.36]}, "next_atom_beyond_those_A": 2.65, "Voronoi_volume_A3": 15.2}, "top_over_its_two_ends_eV": {"r²SCAN": [1.8, 2.57]}, "top_over_the_lowest_form_eV": {"r²SCAN": 2.85}}, {"hop": 3, "between_forms": ["B", "one that isn't listed"], "atoms_that_move_A": [["Ni", 2.97]], "Ni_at_the_top": {"height_A": 2.86, "neighbours_A": {"Al": [2.17, 2.25, 2.28, 2.43]}, "next_atom_beyond_those_A": 2.82, "Voronoi_volume_A3": 15.1}, "top_over_the_lowest_form_eV": {"r²SCAN": 2.99}}, {"hop": 4, "between_forms": ["one that isn't listed", "one that isn't listed"], "atoms_that_move_A": [["Ni", 3.08], ["Al", 1.24], ["Ni", 0.81]], "Ni_at_the_top": {"height_A": 0.55, "neighbours_A": {"Al": [2.22, 2.34, 2.38, 2.45], "Ni": [2.39]}, "next_atom_beyond_those_A": 3.05, "Voronoi_volume_A3": 15.4}, "top_over_the_lowest_form_eV": {"r²SCAN": 3.0}}, {"hop": 5, "between_forms": ["D", "one that isn't listed"], "atoms_that_move_A": [["Ni", 2.98]], "Ni_at_the_top": {"height_A": 1.53, "neighbours_A": {"Al": [2.19, 2.22, 2.31, 2.42]}, "next_atom_beyond_those_A": 2.75, "Voronoi_volume_A3": 15.1}, "top_over_the_lowest_form_eV": {"r²SCAN": 3.04}}, {"hop": 6, "between_forms": ["D", "F"], "atoms_that_move_A": [["Ni", 2.98]], "Ni_at_the_top": {"height_A": 0.94, "neighbours_A": {"Al": [2.21, 2.27, 2.3, 2.45]}, "next_atom_beyond_those_A": 2.71, "Voronoi_volume_A3": 15.4}, "top_over_its_two_ends_eV": {"r²SCAN": [2.32, 2.27]}, "top_over_the_lowest_form_eV": {"r²SCAN": 3.07}}], "lowest_route_along_[1-10]": {"highest_hop": 2, "migration_barrier_eV": {"r²SCAN": 2.85, "PBEsol": 2.75, "RPBE": 2.51}}, "lowest_route_along_[11-1]": {"hops_in_a_repeat": 12, "repeat_A": {"[1-10]": 0.0, "[11-1]": 4.96}, "highest_hop": 6, "migration_barrier_eV": {"r²SCAN": 3.07, "PBEsol": 2.91, "RPBE": 2.65}}}], "result": {"in the perfect crystal": {"migration_barrier_eV": {"r²SCAN": 2.76, "PBEsol": 2.62, "RPBE": 2.37}}, "along [1-10]": {"migration_barrier_eV": {"r²SCAN": 2.85, "PBEsol": 2.75, "RPBE": 2.51}}, "along [11-1]": {"migration_barrier_eV": {"r²SCAN": 3.07, "PBEsol": 2.91, "RPBE": 2.65}}, "segregation_energy_eV_negative_if_bound": {"r²SCAN": -0.97, "PBEsol": -0.91, "RPBE": -0.84}, "easiest_top_over_the_lowest_state_in_the_perfect_crystal_eV": {"r²SCAN": 1.89, "PBEsol": 1.84, "RPBE": 1.68}, "easiest_direction_less_the_perfect_crystal_eV": {"r²SCAN": 0.09, "PBEsol": 0.12, "RPBE": 0.14}, "agreement": "The methods agree on the sign. In r²SCAN, PBEsol and RPBE the migration barrier is higher along the boundary. They span 0.05 eV, or 36% of the largest.", "with_the_segregation_energy_counted": {"about": "That difference plus the segregation energy is the change in the activation energy of the flux that this defect carries, while it's dilute and in equilibrium with the perfect crystal. A strongly bound one soon fills its sites, and then gains less. Another defect may carry more.", "easiest_direction_less_the_perfect_crystal_eV": {"r²SCAN": -0.88, "PBEsol": -0.79, "RPBE": -0.69}, "agreement": "The methods agree on the sign. In r²SCAN, PBEsol and RPBE that flux has a lower activation energy along the boundary. They span 0.19 eV, or 22% of the largest."}, "log10_rates": {"about": "The common logarithm of (kT/h) exp(−E/kT), per second, with that migration barrier as E. The prefactor is assumed, and entropies and correlation are left out, so it may be off by a few powers of ten. It's for a defect that is already there.", "at_100_C": {"easiest direction": {"r²SCAN": -25.6, "PBEsol": -24.3, "RPBE": -21.0, "spread": 4.6}, "perfect crystal": {"r²SCAN": -24.4, "PBEsol": -22.5, "RPBE": -19.1, "spread": 5.3}}, "at_400_C": {"easiest direction": {"r²SCAN": -8.2, "PBEsol": -7.4, "RPBE": -5.6, "spread": 2.6}, "perfect crystal": {"r²SCAN": -7.5, "PBEsol": -6.5, "RPBE": -4.6, "spread": 2.9}}}}, "structures": {"of": "Ta in place of Ni, with one Ni vacancy, at the boundary, relaxed in r²SCAN", "cell_A": [[8.0999, 4.9602, 0.0], [-8.0999, 4.9602, 0.0], [0.0, 0.0, 25.9508]], "boundary_at_z_A": 12.98, "symbols": "Al Al Al Al Al Al Al Al Al Al Al Al Ni Ni Ni Ni Ni Ni Ni Ni Ni Ni Ni Ni Al Al Al Al Al Al Al Al Al Al Al Al Al Al Al Al Al Al Al Al Al Al Al Al Al Al Al Al Al Al Al Al Al Al Al Al Al Al Al Al Al Al Al Al Al Al Al Al Al Al Al Al Al Al Al Al Al Al Al Al Al Al Al Al Al Al Al Al Al Al Al Al Al Al Al Al Ni Ni Ni Ni Ni Ni Ni Ni Ni Ni Ni Ni Ni Ni Ni Ni Ni Ni Ni Ni Ni Ni Ni Ni Ni Ni Ni Ni Ni Ni Ni Ni Ni Ni Ni Ni Ni Ni Ni Ni Ni Ni Ni Ni Ni Ni Ni Ni Ni Ni Ni Ni Ni Ni Ni Ni Ni Ni Ni Ni Ni Ni Ni Ni Ni Ni Ni Ni Ni Ni Ni Ni Ni Ni Ta", "lowest_form_A": [[-1.01, 5.8, 0.0], [-3.04, 7.44, 1.31], [-3.04, 7.44, 24.64], [3.04, 0.83, 0.0], [1.01, 2.48, 1.31], [1.01, 2.48, 24.64], [3.04, 5.8, 0.0], [1.01, 7.44, 1.31], [1.01, 7.44, 24.64], [7.09, 5.8, 0.0], [5.06, 7.44, 1.31], [5.06, 7.44, 24.64], [-1.01, 8.28, 0.0], [-3.04, 9.89, 1.26], [-3.04, 9.89, 24.69], [3.04, 3.32, 0.0], [1.01, 4.93, 1.26], [1.01, 4.93, 24.69], [3.04, 8.28, 0.0], [1.01, 9.89, 1.26], [1.01, 9.89, 24.69], [7.09, 8.28, 0.0], [5.06, 9.89, 1.26], [5.06, 9.89, 24.69], [-1.01, 9.1, 2.38], [-3.04, 5.79, 3.55], [-1.01, 7.45, 4.72], [-3.04, 9.11, 5.91], [-1.0, 5.8, 7.04], [-3.04, 7.46, 8.22], [-1.0, 9.1, 9.4], [-3.04, 5.7, 10.43], [-0.95, 7.54, 11.64], [-3.04, 9.08, 12.97], [-0.95, 7.5, 14.31], [-3.04, 5.78, 15.54], [-1.0, 9.12, 16.55], [-3.04, 7.46, 17.74], [-1.01, 5.8, 18.91], [-3.04, 9.11, 20.04], [-1.01, 7.46, 21.23], [-3.04, 5.79, 22.4], [-1.01, 9.1, 23.57], [3.04, 4.14, 2.38], [1.01, 0.83, 3.56], [3.04, 2.49, 4.72], [1.01, 4.15, 5.9], [3.02, 0.84, 7.04], [1.01, 2.5, 8.24], [3.03, 4.14, 9.4], [1.02, 0.86, 10.58], [2.97, 2.58, 11.64], [0.98, 4.17, 12.97], [2.98, 2.54, 14.31], [1.01, 0.85, 15.37], [3.02, 4.16, 16.55], [1.0, 2.51, 17.71], [3.03, 0.84, 18.91], [1.01, 4.16, 20.05], [3.03, 2.5, 21.23], [1.01, 0.83, 22.39], [3.04, 4.14, 23.57], [3.04, 9.1, 2.38], [1.01, 5.79, 3.56], [3.04, 7.45, 4.72], [1.02, 9.11, 5.9], [3.04, 5.79, 7.05], [1.01, 7.46, 8.24], [3.06, 9.09, 9.38], [1.01, 5.82, 10.58], [3.09, 7.47, 11.61], [1.04, 9.13, 12.97], [3.04, 7.44, 14.26], [1.01, 5.81, 15.37], [3.04, 9.11, 16.57], [1.03, 7.47, 17.71], [3.04, 5.8, 18.89], [1.01, 9.12, 20.05], [3.04, 7.45, 21.24], [1.01, 5.8, 22.39], [3.04, 9.1, 23.58], [7.09, 9.1, 2.38], [5.06, 5.79, 3.56], [7.08, 7.45, 4.72], [5.06, 9.1, 5.87], [7.08, 5.79, 7.05], [5.06, 7.46, 8.27], [7.06, 9.09, 9.39], [5.06, 5.81, 10.56], [7.03, 7.47, 11.62], [5.06, 8.83, 12.9], [7.08, 7.44, 14.26], [5.06, 5.78, 15.37], [7.08, 9.11, 16.57], [5.06, 7.44, 17.72], [7.08, 5.8, 18.89], [5.06, 9.11, 20.08], [7.08, 7.45, 21.24], [5.06, 5.79, 22.4], [7.09, 9.1, 23.58], [-1.01, 6.61, 2.35], [-3.04, 8.28, 3.59], [-1.01, 4.97, 4.71], [-3.04, 6.62, 5.88], [-1.01, 8.27, 7.07], [-3.04, 9.93, 8.25], [-1.01, 6.6, 9.37], [-3.04, 8.25, 10.59], [-1.04, 5.04, 11.71], [-1.06, 5.01, 14.25], [-3.04, 8.27, 15.35], [-0.98, 6.63, 16.6], [-3.04, 9.91, 17.7], [-1.0, 8.28, 18.87], [-3.04, 6.64, 20.08], [-1.01, 4.98, 21.24], [-3.04, 8.29, 22.37], [-1.01, 6.61, 23.6], [3.04, 1.65, 2.35], [1.01, 3.33, 3.58], [3.04, 0.02, 4.71], [1.0, 1.68, 5.87], [3.04, 3.31, 7.07], [1.01, 4.99, 8.24], [3.03, 1.64, 9.37], [0.96, 3.37, 10.63], [3.07, 0.08, 11.71], [1.0, 1.68, 12.96], [3.09, 0.05, 14.25], [0.97, 3.36, 15.32], [3.01, 1.67, 16.6], [1.0, 4.99, 17.72], [3.03, 3.32, 18.87], [1.0, 1.69, 20.07], [3.04, 0.02, 21.24], [1.01, 3.33, 22.37], [3.04, 1.65, 23.6], [3.04, 6.6, 2.35], [1.01, 8.29, 3.58], [3.04, 4.97, 4.72], [1.02, 6.64, 5.87], [3.05, 8.26, 7.08], [1.01, 9.95, 8.24], [3.02, 6.59, 9.36], [1.07, 8.33, 10.62], [3.03, 5.07, 11.7], [1.02, 6.64, 12.96], [3.02, 5.03, 14.24], [1.06, 8.32, 15.31], [3.04, 6.62, 16.56], [1.02, 9.95, 17.72], [3.05, 8.27, 18.88], [1.02, 6.65, 20.07], [3.04, 4.98, 21.22], [1.01, 8.29, 22.37], [3.04, 6.61, 23.6], [7.08, 6.61, 2.35], [5.06, 8.28, 3.56], [7.09, 4.97, 4.72], [5.06, 6.63, 5.87], [7.08, 8.26, 7.09], [5.06, 9.93, 8.14], [7.1, 6.59, 9.36], [7.09, 5.06, 11.7], [5.06, 6.52, 12.96], [7.1, 5.03, 14.24], [5.06, 8.27, 15.36], [7.08, 6.62, 16.56], [5.06, 9.91, 17.8], [7.08, 8.27, 18.88], [5.06, 6.64, 20.08], [7.09, 4.98, 21.22], [5.06, 8.29, 22.39], [7.09, 6.61, 23.6], [-3.04, 6.4, 12.97]], "top_of_the_easiest_route_A": [[-1.01, 5.8, 0.0], [-3.04, 7.44, 1.31], [-3.04, 7.44, 24.64], [3.04, 0.83, 0.0], [1.01, 2.48, 1.31], [1.01, 2.48, 24.64], [3.04, 5.8, 0.0], [1.01, 7.44, 1.31], [1.01, 7.44, 24.64], [7.09, 5.8, 0.0], [5.06, 7.44, 1.31], [5.06, 7.44, 24.64], [-1.01, 8.28, 0.0], [-3.04, 9.89, 1.26], [-3.04, 9.89, 24.69], [3.04, 3.32, 0.0], [1.01, 4.93, 1.26], [1.01, 4.93, 24.69], [3.04, 8.28, 0.0], [1.01, 9.89, 1.26], [1.01, 9.89, 24.69], [7.09, 8.28, 0.0], [5.06, 9.89, 1.26], [5.06, 9.89, 24.69], [-1.01, 9.11, 2.38], [-3.04, 5.8, 3.54], [-1.01, 7.49, 4.72], [-3.04, 9.14, 5.9], [-0.99, 5.86, 7.03], [-3.05, 7.54, 8.23], [-1.03, 9.17, 9.41], [-3.15, 5.72, 10.22], [-0.57, 7.77, 11.61], [-3.06, 9.16, 13.09], [-1.11, 7.36, 14.14], [-3.04, 5.77, 15.38], [-1.0, 9.07, 16.54], [-3.03, 7.4, 17.74], [-1.02, 5.77, 18.89], [-3.03, 9.08, 20.06], [-1.01, 7.43, 21.23], [-3.04, 5.78, 22.4], [-1.01, 9.09, 23.57], [3.04, 4.14, 2.38], [1.0, 0.85, 3.55], [3.03, 2.52, 4.72], [1.01, 4.19, 5.9], [3.02, 0.89, 7.0], [0.97, 2.57, 8.23], [3.06, 4.21, 9.41], [1.02, 0.94, 10.58], [2.98, 2.61, 11.61], [1.08, 4.12, 13.05], [3.08, 2.43, 14.27], [1.0, 0.82, 15.4], [3.04, 4.09, 16.59], [1.02, 2.45, 17.74], [3.03, 0.79, 18.9], [1.01, 4.12, 20.06], [3.04, 2.47, 21.24], [1.01, 0.82, 22.4], [3.04, 4.13, 23.58], [3.03, 9.1, 2.37], [1.02, 5.81, 3.55], [3.04, 7.47, 4.69], [1.0, 9.15, 5.89], [3.03, 5.85, 7.06], [1.03, 7.51, 8.22], [3.1, 9.15, 9.29], [1.07, 5.91, 10.56], [3.05, 7.52, 11.69], [1.15, 9.16, 12.99], [3.04, 7.38, 14.33], [1.01, 5.77, 15.41], [3.01, 9.04, 16.59], [1.0, 7.42, 17.71], [3.04, 5.75, 18.92], [1.01, 9.09, 20.06], [3.04, 7.43, 21.24], [1.01, 5.78, 22.4], [3.04, 9.09, 23.57], [7.09, 9.11, 2.37], [5.06, 5.8, 3.55], [7.08, 7.48, 4.7], [5.07, 9.12, 5.81], [7.09, 5.84, 7.05], [5.07, 7.52, 8.23], [7.06, 9.15, 9.36], [5.08, 5.76, 10.6], [7.1, 7.48, 11.66], [4.89, 9.03, 13.13], [7.09, 7.42, 14.27], [5.08, 5.78, 15.39], [7.09, 9.06, 16.62], [5.07, 7.4, 17.75], [7.09, 5.76, 18.9], [5.06, 9.08, 20.06], [7.09, 7.43, 21.25], [5.06, 5.78, 22.4], [7.09, 9.09, 23.57], [-1.01, 6.62, 2.35], [-3.04, 8.29, 3.58], [-1.0, 5.01, 4.7], [-3.04, 6.67, 5.84], [-1.01, 8.32, 7.12], [-3.05, 10.02, 8.2], [-1.03, 6.68, 9.4], [-2.76, 7.38, 11.67], [-0.99, 4.91, 14.36], [-3.04, 8.27, 15.42], [-1.02, 6.61, 16.52], [-3.03, 9.88, 17.73], [-1.01, 8.24, 18.87], [-3.04, 6.6, 20.08], [-1.01, 4.96, 21.23], [-3.04, 8.28, 22.38], [-1.01, 6.6, 23.6], [3.04, 1.65, 2.35], [1.01, 3.35, 3.58], [3.02, 0.04, 4.69], [0.99, 1.72, 5.88], [3.03, 3.36, 7.1], [1.0, 5.04, 8.22], [2.95, 1.73, 9.32], [0.97, 3.48, 10.63], [3.14, 0.17, 11.7], [1.07, 1.66, 13.0], [3.0, -0.02, 14.36], [1.02, 3.29, 15.38], [3.04, 1.6, 16.57], [1.02, 4.93, 17.74], [3.04, 3.26, 18.89], [1.01, 1.65, 20.09], [3.04, -0.01, 21.23], [1.01, 3.32, 22.38], [3.04, 1.64, 23.61], [3.04, 6.61, 2.34], [1.01, 8.31, 3.57], [3.04, 5.0, 4.73], [1.03, 6.68, 5.87], [3.06, 8.32, 7.01], [1.02, 10.0, 8.21], [3.1, 6.67, 9.42], [1.21, 8.48, 10.46], [3.05, 5.08, 11.76], [1.09, 6.6, 13.04], [3.04, 4.93, 14.32], [0.97, 8.25, 15.31], [3.04, 6.55, 16.61], [1.01, 9.89, 17.73], [3.03, 8.22, 18.89], [1.01, 6.61, 20.08], [3.04, 4.95, 21.24], [1.01, 8.28, 22.38], [3.04, 6.6, 23.61], [7.08, 6.62, 2.34], [5.07, 8.29, 3.55], [7.08, 5.0, 4.73], [5.06, 6.65, 5.88], [7.07, 8.32, 7.05], [5.07, 9.98, 8.0], [7.06, 6.63, 9.39], [5.08, 8.32, 10.7], [7.12, 5.12, 11.76], [5.06, 6.6, 12.98], [7.12, 4.96, 14.24], [5.06, 8.24, 15.42], [7.09, 6.58, 16.57], [5.05, 9.88, 17.73], [7.09, 8.23, 18.9], [5.06, 6.6, 20.08], [7.09, 4.96, 21.23], [5.06, 8.28, 22.38], [7.09, 6.6, 23.61], [-1.19, 5.26, 11.94]]}, "notes_on_the_results": {"doubts": ["For Ta in place of Ni, with one Ni vacancy, at the boundary: its route along [1-10] passes a form with an atom on another element's site, and such routes weren't sought systematically.", "For Ta in place of Ni, with one Ni vacancy, at the boundary: its route along [11-1] passes a form with an atom on another element's site, and such routes weren't sought systematically."]}, "run_times": ["search for forms and paths on the learned potential PET-MAD (175 atoms): 4,033 s on 16 vCPUs (AMD EPYC).", "r²SCAN relaxations of forms, paths and saddles in the DFT code, 9 runs (175 atoms): 13 to 114 s each on one H100.", "force constants on the learned potential PET-MAD, from which DFT's optimiser starts, 8 runs (175 atoms): 45 to 230 s each on 8 vCPUs (AMD EPYC, Intel Xeon).", "search for forms and paths on the learned potential PET-MAD, 8 runs (127 to 175 atoms): 2 to 774 s each on 8 vCPUs (AMD EPYC, Intel Xeon).", "r²SCAN single point, with a search for lower electronic states, in the DFT code, 17 runs (127 to 175 atoms): 43 to 80 s each on one H100.", "PBEsol stresses of the perfect crystal, for its lattice, in the DFT code (2 atoms): 5 s on 16 vCPUs (AMD EPYC).", "PBEsol single point, with a search for lower electronic states, in the DFT code, 6 runs (127 to 175 atoms): 20 to 30 s each on one H100.", "RPBE stresses of the perfect crystal, for its lattice, in the DFT code (2 atoms): 7 s on 16 vCPUs (AMD EPYC).", "RPBE single point, with a search for lower electronic states, in the DFT code, 7 runs (127 to 175 atoms): 18 to 27 s each on one H100.", "r²SCAN single point, with a search for lower electronic states, in the DFT code, 2 runs (128 to 176 atoms): 32 to 45 s each on one H200.", "PBEsol single point, with a search for lower electronic states, in the DFT code, 2 runs (128 to 176 atoms): 20 to 24 s each on one H200.", "RPBE single point, with a search for lower electronic states, in the DFT code (176 atoms): 21 s on one H200.", "r²SCAN relaxations of forms, paths and saddles in the DFT code, 4 runs (127 atoms): 303 to 896 s each on 8 vCPUs (AMD EPYC 9755, Intel Xeon)."]}